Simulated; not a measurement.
{"series": "Pairs of N on a site of C with a defect on a site of Si in 4H-SiC, at the charge 0", "what_changes": "the partner", "about": "These values are gathered from the members' own records, and the series may have further members that aren't given here. A pair of members is compared in the methods that have both. The methods disagree on it if two put it in opposite orders, each by more than any stated margin, and it's otherwise too close to tell if one is within that margin. Signs are counted likewise. A percentage is null where the mean size is within the margin. Agreement between methods doesn't show that they're right.", "quantities": [{"quantity": "the relaxation volume, in Å³", "methods_and_checks": ["Plane-wave PAW DFT, from supercells' stresses, with each method on its own lattice. Against measurements, and as a share of their mean size, HSE06 missed the volumes of 12 dopants in Si, Ge, GaAs and diamond by 20% on average, the pressure shifts of 16 levels in Si, Ge, GaAs and InP by 19%, and the traceless dipoles of 6 defects in Si and diamond by 26%, with every clear sign right. Most of those levels' shifts are largely the band's own. No other host was checked, and so no oxide or nitride."], "members": [{"member": "Al on a site of Si", "HSE06": 0.5, "DD-r²SCAN": 0.4, "r²SCAN": 0.5}, {"member": "As on a site of Si", "HSE06": 5.2, "DD-r²SCAN": 5.4, "r²SCAN": 5.5}, {"member": "B on a site of Si", "HSE06": -7.1, "DD-r²SCAN": -7.0, "r²SCAN": -7.0}, {"member": "Be on a site of Si", "HSE06": -3.5, "DD-r²SCAN": -3.3, "r²SCAN": -3.9}, {"member": "C on a site of Si", "HSE06": -7.5, "DD-r²SCAN": -7.4, "r²SCAN": -7.4}, {"member": "Ga on a site of Si", "HSE06": 1.5, "DD-r²SCAN": 1.4, "r²SCAN": 1.4}, {"member": "Mg on a site of Si", "HSE06": 4.3, "DD-r²SCAN": 4.2, "r²SCAN": 4.2}, {"member": "P on a site of Si", "HSE06": 0.4, "DD-r²SCAN": 0.3, "r²SCAN": 0.4}, {"member": "Sc on a site of Si", "HSE06": 6.4, "DD-r²SCAN": 6.4, "r²SCAN": 6.4}, {"member": "Ti on a site of Si", "HSE06": 4.1, "DD-r²SCAN": 4.1, "r²SCAN": 3.9}, {"member": "a vacancy of Si", "HSE06": 0.7, "DD-r²SCAN": 0.6, "r²SCAN": 0.4}], "agreement": {"margin": 0.7, "all methods": {"on_each_member's_sign": {"agree": 8, "disagree": 0, "too_close_to_tell": 3}, "on_each_pair's_order": {"agree": 50, "disagree": 0, "too_close_to_tell": 5}}, "DD-r²SCAN against HSE06": {"on_each_member's_sign": {"agree": 8, "disagree": 0, "too_close_to_tell": 3}, "on_each_pair's_order": {"agree": 50, "disagree": 0, "too_close_to_tell": 5}, "mean_difference": 0.00909, "mean_absolute_difference_as_percent_of_the_mean_size": 2.7, "mean_absolute_difference_in_changes_between_members_as_percent_of_their_mean_size": 2.5}, "r²SCAN against HSE06": {"on_each_member's_sign": {"agree": 8, "disagree": 0, "too_close_to_tell": 3}, "on_each_pair's_order": {"agree": 50, "disagree": 0, "too_close_to_tell": 5}, "mean_difference": -0.0545, "mean_absolute_difference_as_percent_of_the_mean_size": 3.9, "mean_absolute_difference_in_changes_between_members_as_percent_of_their_mean_size": 4.2}}}]}